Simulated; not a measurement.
{"subject": "Diffusion of the Si vacancy along the (101) twin boundary of NiSi (MnP type)", "series": ["Vacancies, alone or with a guest, diffusing along the (101) twin boundary of NiSi (MnP type), in which the moving element changes", "Diffusion of the Si vacancy along grain boundaries of NiSi (MnP type), in which the boundary changes"], "method": "Plane-wave PAW r²SCAN, at a cutoff of 480 eV, with no spin–orbit coupling, zero-point energy, tunnelling or entropy. The periodic cell has 224 sites and one defect, 10.1 Å from its images. Its size is fixed, as are the atoms at its second boundary, 13.3 Å away. The perfect crystal's cell has 96 sites, and meshes that are about as dense. A learned potential proposed the defect's forms and the hops between them, some of several atoms at once, within about 4.5 Å of the boundary. An optimiser of ours then relaxed on r²SCAN's forces the forms that might be lowest, and the forms and saddles of the lowest routes, aiming at 0.03 eV/Å, on 4 k-points and with a Gaussian smearing of 0.25 eV. Those runs had no spin. Hops in which atoms pass from site to site in a ring round the cell, or that take an antisite about half its width from the rest of the defect, were left out. Each relaxed hop was traced from end to end, in steps that move no atom by more than about 1 Å, so a short one may have no points but its ends and its top. No frequencies were calculated. Each energy is a single point on 21 k-points, with a search for lower electronic states, extrapolated from a smearing of 0.15 eV. There the program solves a few k-points and interpolates to the rest, and the search's trials take a coarser mesh. The other methods are such single points on r²SCAN's deciding structures, on 21 k-points, scaled to their own volume of NiSi: PBEsol (360 eV, lengths × 0.9978) and RPBE (360 eV, lengths × 1.0162). Lengths, charges and moments are r²SCAN's. A route is a chain of hops that carries the defect on without end, at least partly along the named direction, and its migration barrier is its highest point over that defect's lowest form. Either element could hop into the vacancy, making antisites near it (up to three in the search's starts), so the defect is any such group that lacks one Si atom, and it travels whole. Routes that need a second vacancy are left out. The clean boundary has the crystal's composition, and a strongly bound defect may mean that a real one doesn't. Each migration barrier counts from the lowest state in its own cell, so where the boundary binds the mover it can have a higher one than the crystal and still carry more.", "known_errors": "In random cases without a gap, a second search, twice as hard and on another potential, changed the easiest direction's value by 0.03 eV on average (2% of the mean value), and by over 0.1 eV in 4 of 32, and the other direction's by 0.02 eV on average (1% of the mean value), and by over 0.1 eV in 3 of 32. In tests, mostly of metals' grain boundaries, a new search in a cell of about twice the area changed the easiest direction's value by 0.15 eV on average (8% of the mean value), and by over 0.1 eV in 7 of 12, and the other direction's by 0.13 eV on average (6% of the mean value), and by over 0.1 eV in 3 of 11. One ordered boundary or interface at 0 K isn't a real one, which is more disordered and has many routes. ", "lab_check": "Too few measurements could be compared to pass or fail our migration barriers in conducting compounds. The mean error of r²SCAN was 1.56 eV for 3 loosely measured activation energies of guests in films of TiN (205% of their size, with all of ours too high). Such measurements disagree widely, and a film may have open gaps between its grains.", "clean_boundary": {"method": "r²SCAN", "crystal": "MnP type", "disorientation_deg": 85.01, "energy_J_m2": 0.573, "excess_volume_A": 0.15, "roomiest_hole_radius_A": 2.06, "roomiest_hole_radius_in_the_bulk_A": 1.93, "repeat_in_coincidence_cells": 2, "found_by": "A search of 978 trials on interatomic potentials, ranked by the learned PET-MAD, varied the grains' slide, the boundary's number of atoms and its repeat, at the crystal's composition. r²SCAN relaxed the lowest candidates, and this is the lowest of those that ended soundly, or the simplest that ties with it."}, "in_the_perfect_crystal": [{"defect": "the Si vacancy", "searched": {"PET-MAD": {"starts": 283, "forms": 169, "paths": 51}, "r²SCAN": {"forms": 7, "paths": 1}}, "forms": [{"form": "A", "emptiest_Si_site_before_it_was_emptied": {"neighbours_A": {"Ni": [2.26, 2.31, 2.31, 2.36, 2.39, 2.39], "Si": [2.65, 2.65]}, "next_atom_beyond_those_A": 3.16, "Voronoi_volume_A3": 12.3}, "nearest_atom_to_that_site_now_A": 2.25, "over_the_lowest_form_eV": {"r²SCAN": 0.0}}, {"form": "B", "antisites": ["Ni on Si, 2.4 Å from the empty site"], "element_of_the_empty_site": "Ni", "emptiest_Ni_site_before_it_was_emptied": {"neighbours_A": {"Si": [2.26, 2.31, 2.31, 2.36, 2.39, 2.39], "Ni": [2.64, 2.64, 2.69, 2.69]}, "next_atom_beyond_those_A": 3.34, "Voronoi_volume_A3": 11.5}, "nearest_atom_to_that_site_now_A": 1.88, "over_the_lowest_form_eV": {"r²SCAN": 1.13}}, {"form": "C", "emptiest_Si_site_before_it_was_emptied": {"neighbours_A": {"Ni": [2.26, 2.31, 2.31, 2.36, 2.39, 2.39], "Si": [2.65, 2.65]}, "next_atom_beyond_those_A": 3.16, "Voronoi_volume_A3": 12.3}, "nearest_atom_to_that_site_now_A": 1.8, "host_atoms_well_off_their_sites": 1, "over_the_lowest_form_eV": {"r²SCAN": 1.26}}, {"form": "D", "antisites": ["Ni on Si, 4.7 Å from the empty site"], "element_of_the_empty_site": "Ni", "emptiest_Ni_site_before_it_was_emptied": {"neighbours_A": {"Si": [2.26, 2.31, 2.31, 2.36, 2.39, 2.39], "Ni": [2.64, 2.64, 2.69, 2.69]}, "next_atom_beyond_those_A": 3.34, "Voronoi_volume_A3": 11.5}, "nearest_atom_to_that_site_now_A": 2.08, "over_the_lowest_form_eV": {"r²SCAN": 1.77}}, {"form": "E", "antisites": ["Ni on Si, 4.0 Å from the empty site"], "element_of_the_empty_site": "Ni", "emptiest_Ni_site_before_it_was_emptied": {"neighbours_A": {"Si": [2.26, 2.31, 2.31, 2.36, 2.39, 2.39], "Ni": [2.64, 2.64, 2.69, 2.69]}, "next_atom_beyond_those_A": 3.34, "Voronoi_volume_A3": 11.5}, "nearest_atom_to_that_site_now_A": 2.12, "over_the_lowest_form_eV": {"r²SCAN": 1.79}}, {"form": "F", "antisites": ["Ni on Si, 3.8 Å from the empty site"], "element_of_the_empty_site": "Ni", "emptiest_Ni_site_before_it_was_emptied": {"neighbours_A": {"Si": [2.26, 2.31, 2.31, 2.36, 2.39, 2.39], "Ni": [2.64, 2.64, 2.69, 2.69]}, "next_atom_beyond_those_A": 3.34, "Voronoi_volume_A3": 11.5}, "nearest_atom_to_that_site_now_A": 2.08, "over_the_lowest_form_eV": {"r²SCAN": 1.8}}], "main_hops": [{"hop": 1, "between_forms": ["A", "A"], "atoms_that_move_A": [["Si", 2.42]], "Si_at_the_top": {"neighbours_A": {"Ni": [2.13, 2.15]}, "next_atom_beyond_those_A": 2.46, "Voronoi_volume_A3": 14.4, "Bader_charge_e": 0.64}, "top_over_its_two_ends_eV": {"r²SCAN": [0.96, 0.96]}, "top_over_the_lowest_form_eV": {"r²SCAN": 0.96}}], "lowest_route_in_any_direction": {"hops_in_a_repeat": 2, "repeat_A": 3.34, "highest_hop": 1, "migration_barrier_eV": {"r²SCAN": 0.96, "PBEsol": 0.95, "RPBE": 0.88}}}], "at_the_boundary": [{"defect": "the Si vacancy", "searched": {"PET-MAD": {"starts": 794, "forms": 276, "paths": 935}, "r²SCAN": {"forms": 13, "paths": 8, "further_tops_looked_at": 7}}, "forms": [{"form": "A", "emptiest_Si_site_before_it_was_emptied": {"height_A": 3.32, "neighbours_A": {"Ni": [2.23, 2.25, 2.25, 2.35, 2.38, 2.39], "Si": [2.64, 2.64]}, "next_atom_beyond_those_A": 3.14, "Voronoi_volume_A3": 12.0}, "nearest_atom_to_that_site_now_A": 2.21, "over_the_lowest_form_eV": {"r²SCAN": 0.0}}, {"form": "B", "emptiest_Si_site_before_it_was_emptied": {"height_A": 3.19, "neighbours_A": {"Ni": [2.31, 2.35, 2.35, 2.39, 2.4, 2.4], "Si": [2.63, 2.63]}, "next_atom_beyond_those_A": 2.9, "Voronoi_volume_A3": 12.6}, "nearest_atom_to_that_site_now_A": 2.34, "over_the_lowest_form_eV": {"r²SCAN": 0.0}}, {"form": "C", "emptiest_Si_site_before_it_was_emptied": {"height_A": 2.58, "neighbours_A": {"Ni": [2.26, 2.3, 2.3, 2.34, 2.35, 2.37], "Si": [2.63, 2.64]}, "next_atom_beyond_those_A": 3.13, "Voronoi_volume_A3": 12.1}, "nearest_atom_to_that_site_now_A": 2.26, "over_the_lowest_form_eV": {"r²SCAN": 0.2}}, {"form": "D", "emptiest_Si_site_before_it_was_emptied": {"height_A": 2.58, "neighbours_A": {"Ni": [2.26, 2.3, 2.3, 2.34, 2.35, 2.37], "Si": [2.63, 2.64]}, "next_atom_beyond_those_A": 3.13, "Voronoi_volume_A3": 12.1}, "nearest_atom_to_that_site_now_A": 2.27, "over_the_lowest_form_eV": {"r²SCAN": 0.2}}, {"form": "E", "emptiest_Si_site_before_it_was_emptied": {"height_A": 2.58, "neighbours_A": {"Ni": [2.26, 2.3, 2.3, 2.34, 2.35, 2.37], "Si": [2.63, 2.64]}, "next_atom_beyond_those_A": 3.12, "Voronoi_volume_A3": 12.1}, "nearest_atom_to_that_site_now_A": 2.27, "over_the_lowest_form_eV": {"r²SCAN": 0.2}}, {"form": "F", "emptiest_Si_site_before_it_was_emptied": {"height_A": 2.58, "neighbours_A": {"Ni": [2.26, 2.3, 2.3, 2.34, 2.35, 2.37], "Si": [2.63, 2.64]}, "next_atom_beyond_those_A": 3.12, "Voronoi_volume_A3": 12.1}, "nearest_atom_to_that_site_now_A": 2.26, "over_the_lowest_form_eV": {"r²SCAN": 0.2}}, {"form": "G", "emptiest_Si_site_before_it_was_emptied": {"height_A": 1.82, "neighbours_A": {"Ni": [2.29, 2.31, 2.32, 2.32, 2.44], "Si": [2.66, 2.67, 2.71]}, "next_atom_beyond_those_A": 2.93, "Voronoi_volume_A3": 13.4}, "nearest_atom_to_that_site_now_A": 2.22, "host_atoms_well_off_their_sites": 2, "over_the_lowest_form_eV": {"r²SCAN": 0.25}}, {"form": "H", "emptiest_Si_site_before_it_was_emptied": {"height_A": 1.82, "neighbours_A": {"Ni": [2.29, 2.32, 2.32, 2.32, 2.44], "Si": [2.66, 2.67, 2.71]}, "next_atom_beyond_those_A": 2.93, "Voronoi_volume_A3": 13.4}, "nearest_atom_to_that_site_now_A": 2.29, "over_the_lowest_form_eV": {"r²SCAN": 0.27}}, {"form": "I", "emptiest_Si_site_before_it_was_emptied": {"height_A": 3.32, "neighbours_A": {"Ni": [2.23, 2.25, 2.25, 2.35, 2.38, 2.39], "Si": [2.64, 2.64]}, "next_atom_beyond_those_A": 3.14, "Voronoi_volume_A3": 12.0}, "nearest_atom_to_that_site_now_A": 2.2, "over_the_lowest_form_eV": {"r²SCAN": 0.32}}, {"form": "J", "emptiest_Si_site_before_it_was_emptied": {"height_A": 0.21, "neighbours_A": {"Ni": [2.29, 2.31, 2.31, 2.36, 2.37], "Si": [2.67, 2.67]}, "next_atom_beyond_those_A": 3.08, "Voronoi_volume_A3": 13.5}, "nearest_atom_to_that_site_now_A": 2.27, "over_the_lowest_form_eV": {"r²SCAN": 0.32}}], "main_hops": [{"hop": 1, "between_forms": ["J", "J"], "atoms_that_move_A": [["Si", 3.54]], "Si_at_the_top": {"height_A": 0.19, "neighbours_A": {"Ni": [2.18, 2.18]}, "next_atom_beyond_those_A": 2.48, "Voronoi_volume_A3": 13.7, "Bader_charge_e": 0.45}, "top_over_its_two_ends_eV": {"r²SCAN": [0.47, 0.47]}, "top_over_the_lowest_form_eV": {"r²SCAN": 0.79}}, {"hop": 2, "between_forms": ["B", "F"], "atoms_that_move_A": [["Si", 2.33]], "Si_at_the_top": {"height_A": 2.59, "neighbours_A": {"Ni": [2.19, 2.21, 2.56, 2.6, 2.61], "Si": [2.45, 2.51]}, "next_atom_beyond_those_A": 2.97, "Voronoi_volume_A3": 14.4, "Bader_charge_e": 0.52}, "top_over_its_two_ends_eV": {"r²SCAN": [0.8, 0.6]}, "top_over_the_lowest_form_eV": {"r²SCAN": 0.8}}, {"hop": 3, "between_forms": ["A", "E"], "atoms_that_move_A": [["Si", 2.32]], "Si_at_the_top": {"height_A": 2.59, "neighbours_A": {"Ni": [2.19, 2.21, 2.56, 2.6, 2.61], "Si": [2.45, 2.51]}, "next_atom_beyond_those_A": 2.97, "Voronoi_volume_A3": 14.4, "Bader_charge_e": 0.52}, "top_over_its_two_ends_eV": {"r²SCAN": [0.8, 0.6]}, "top_over_the_lowest_form_eV": {"r²SCAN": 0.8}}, {"hop": 4, "between_forms": ["B", "C"], "atoms_that_move_A": [["Si", 2.32]], "Si_at_the_top": {"height_A": 2.59, "neighbours_A": {"Ni": [2.19, 2.21, 2.56, 2.61, 2.61], "Si": [2.45, 2.51]}, "next_atom_beyond_those_A": 2.97, "Voronoi_volume_A3": 14.4, "Bader_charge_e": 0.52}, "top_over_its_two_ends_eV": {"r²SCAN": [0.8, 0.61]}, "top_over_the_lowest_form_eV": {"r²SCAN": 0.8}}, {"hop": 5, "between_forms": ["D", "A"], "atoms_that_move_A": [["Si", 2.32]], "Si_at_the_top": {"height_A": 2.59, "neighbours_A": {"Ni": [2.19, 2.21, 2.56, 2.6, 2.61], "Si": [2.45, 2.51]}, "next_atom_beyond_those_A": 2.97, "Voronoi_volume_A3": 14.4, "Bader_charge_e": 0.52}, "top_over_its_two_ends_eV": {"r²SCAN": [0.61, 0.81]}, "top_over_the_lowest_form_eV": {"r²SCAN": 0.81}}], "lowest_route_along_[010]": {"hops_in_a_repeat": 6, "repeat_A": {"[010]": 6.69, "[-101]": 0.0}, "highest_hop": 5, "migration_barrier_eV": {"r²SCAN": 0.81, "PBEsol": 0.82, "RPBE": 0.75}}, "lowest_route_along_[-101]": {"hops_in_a_repeat": 2, "repeat_A": {"[010]": 0.0, "[-101]": 7.56}, "highest_hop": 1, "migration_barrier_eV": {"r²SCAN": 0.79, "PBEsol": 0.84, "RPBE": 0.69}}}], "result": {"in the perfect crystal": {"migration_barrier_eV": {"r²SCAN": 0.96, "PBEsol": 0.95, "RPBE": 0.88}}, "along [010]": {"migration_barrier_eV": {"r²SCAN": 0.81, "PBEsol": 0.82, "RPBE": 0.75}}, "along [-101]": {"migration_barrier_eV": {"r²SCAN": 0.79, "PBEsol": 0.84, "RPBE": 0.69}}, "segregation_energy_eV_negative_if_bound": {"r²SCAN": 0.07, "PBEsol": 0.11, "RPBE": 0.08}, "easiest_top_over_the_lowest_state_in_the_perfect_crystal_eV": {"r²SCAN": 0.87, "PBEsol": 0.93, "RPBE": 0.77}, "easiest_direction_less_the_perfect_crystal_eV": {"r²SCAN": -0.17, "PBEsol": -0.14, "RPBE": -0.19}, "agreement": "The methods agree on the sign. In r²SCAN, PBEsol and RPBE the migration barrier is lower along the boundary. They span 0.05 eV, or 26% of the largest.", "with_the_segregation_energy_counted": {"about": "That difference plus the segregation energy is the change in the activation energy of the flux that this defect carries, while it's dilute and in equilibrium with the perfect crystal. A strongly bound one soon fills its sites, and then gains less. Another defect may carry more.", "easiest_direction_less_the_perfect_crystal_eV": {"r²SCAN": -0.1, "PBEsol": -0.02, "RPBE": -0.11}, "agreement": "In r²SCAN and RPBE that flux has a lower activation energy along the boundary. In PBEsol the difference is within 0.05 eV of zero. They span 0.09 eV, or 82% of the largest."}, "log10_rates": {"about": "The common logarithm of (kT/h) exp(−E/kT), per second, with that migration barrier as E. The prefactor is assumed, and entropies and correlation are left out, so it may be off by a few powers of ten. It's for a defect that is already there.", "at_100_C": {"easiest direction": {"r²SCAN": 2.2, "PBEsol": 1.8, "RPBE": 3.6, "spread": 1.8}, "perfect crystal": {"r²SCAN": -0.1, "PBEsol": 0.1, "RPBE": 1.0, "spread": 1.1}}, "at_400_C": {"easiest direction": {"r²SCAN": 7.2, "PBEsol": 7.0, "RPBE": 8.0, "spread": 1.0}, "perfect crystal": {"r²SCAN": 6.0, "PBEsol": 6.0, "RPBE": 6.6, "spread": 0.6}}}}, "structures": {"of": "the Si vacancy, at the boundary, relaxed in r²SCAN", "cell_A": [[6.6893, 7.5588, 0.0], [-6.6893, 7.5588, 0.0], [0.0, 0.0, 26.6576]], "boundary_at_z_A": 13.33, "symbols": "Ni Ni Ni Ni Ni Ni Ni Ni Ni Ni Ni Ni Ni Ni Ni Ni Ni Ni Ni Ni Ni Ni Ni Ni Si Si Si Si Si Si Si Si Si Si Si Si Si Si Si Si Ni Ni Ni Ni Ni Ni Ni Ni Ni Ni Ni Ni Ni Ni Ni Ni Ni Ni Ni Ni Ni Ni Ni Ni Ni Ni Ni Ni Ni Ni Ni Ni Ni Ni Ni Ni Ni Ni Ni Ni Ni Ni Ni Ni Ni Ni Ni Ni Ni Ni Ni Ni Ni Ni Ni Ni Ni Ni Ni Ni Ni Ni Ni Ni Ni Ni Ni Ni Ni Ni Ni Ni Ni Ni Ni Ni Ni Ni Ni Ni Ni Ni Ni Ni Ni Ni Ni Ni Si Si Si Si Si Si Si Si Si Si Si Si Si Si Si Si Si Si Si Si Si Si Si Si Si Si Si Si Si Si Si Si Si Si Si Si Si Si Si Si Si Si Si Si Si Si Si Si Si Si Si Si Si Si Si Si Si Si Si Si Si Si Si Si Si Si Si Si Si Si Si Si Si Si Si Si Si Si Si Si Si Si Si Si Si Si Si Si Si Si Si Si Si Si Si", "lowest_form_A": [[0.57, 6.38, 0.34], [4.44, 6.38, 0.34], [0.96, 4.14, 1.7], [4.05, 4.14, 1.7], [2.51, 0.21, 1.78], [5.85, 0.26, 1.91], [5.85, 4.04, 24.75], [2.51, 3.99, 24.88], [0.96, 0.36, 24.96], [4.05, 0.36, 24.96], [4.44, 2.61, 26.31], [0.57, 2.6, 26.31], [0.57, 13.94, 0.34], [4.44, 13.94, 0.34], [0.96, 11.7, 1.7], [4.05, 11.7, 1.7], [2.51, 7.77, 1.78], [5.85, 7.82, 1.91], [5.85, 11.6, 24.75], [2.51, 11.55, 24.88], [0.96, 7.92, 24.96], [4.05, 7.92, 24.96], [4.44, 10.16, 26.31], [0.57, 10.16, 26.31], [2.51, 5.13, 0.21], [5.85, 4.46, 0.3], [0.84, 1.82, 1.82], [4.18, 1.82, 1.82], [0.84, 5.6, 24.84], [4.18, 5.6, 24.84], [5.85, 0.68, 26.36], [2.51, 1.35, 26.45], [2.51, 12.69, 0.21], [5.85, 12.02, 0.3], [0.84, 9.38, 1.82], [4.18, 9.38, 1.82], [0.84, 13.16, 24.84], [4.18, 13.16, 24.84], [5.85, 8.24, 26.36], [2.51, 8.91, 26.45], [0.83, 2.86, 4.03], [4.18, 2.86, 4.03], [2.51, 6.6, 4.14], [5.85, 6.57, 4.14], [4.18, 0.66, 5.47], [0.83, 0.65, 5.46], [5.85, 4.36, 5.51], [2.51, 4.36, 5.55], [4.18, 6.97, 7.8], [0.84, 6.98, 7.79], [5.88, 3.12, 7.85], [2.48, 3.12, 7.86], [0.85, 4.75, 9.2], [4.18, 4.72, 9.14], [5.85, 0.92, 9.3], [2.51, 0.92, 9.31], [0.88, 3.61, 11.55], [4.18, 3.56, 11.39], [6.1, 7.24, 11.75], [2.26, 7.24, 11.75], [2.8, 4.99, 12.97], [5.56, 4.99, 12.97], [5.58, 1.19, 13.67], [2.78, 1.19, 13.67], [5.98, 3.43, 15.01], [2.38, 3.43, 15.01], [4.18, 7.31, 15.2], [0.84, 7.35, 15.1], [5.84, 4.7, 17.35], [2.52, 4.71, 17.35], [4.18, 1.0, 17.46], [0.84, 0.96, 17.45], [2.5, 6.92, 18.78], [5.86, 6.92, 18.78], [0.84, 3.2, 18.87], [4.18, 3.2, 18.82], [2.51, 0.59, 21.11], [5.85, 0.59, 21.15], [0.84, 4.43, 21.2], [4.18, 4.44, 21.19], [5.85, 2.79, 22.52], [2.51, 2.83, 22.52], [0.83, 6.64, 22.63], [4.18, 6.64, 22.63], [0.83, 10.42, 4.03], [4.18, 10.43, 4.02], [2.5, 14.16, 4.14], [5.85, 14.13, 4.14], [4.17, 8.22, 5.45], [0.86, 8.21, 5.46], [5.85, 11.93, 5.5], [2.51, 11.93, 5.54], [4.18, 14.54, 7.83], [0.82, 14.54, 7.79], [5.85, 10.7, 7.86], [2.51, 10.7, 7.86], [0.82, 12.31, 9.2], [4.18, 12.32, 9.19], [5.91, 8.5, 9.32], [2.45, 8.5, 9.32], [0.79, 11.17, 11.55], [4.18, 11.08, 11.41], [5.99, 14.77, 11.63], [2.37, 14.77, 11.63], [2.8, 12.52, 12.98], [5.56, 12.52, 12.98], [5.58, 8.78, 13.68], [2.78, 8.78, 13.67], [5.98, 10.99, 15.02], [2.38, 10.99, 15.02], [4.18, 14.87, 15.23], [0.83, 14.91, 15.1], [5.85, 12.26, 17.35], [2.51, 12.26, 17.35], [4.18, 8.56, 17.46], [0.83, 8.52, 17.46], [2.5, 14.48, 18.78], [5.86, 14.47, 18.78], [0.83, 10.76, 18.87], [4.18, 10.76, 18.83], [2.51, 8.15, 21.11], [5.85, 8.15, 21.15], [0.84, 11.99, 21.2], [4.17, 12.0, 21.19], [5.85, 10.35, 22.52], [2.51, 10.39, 22.52], [0.83, 14.2, 22.63], [4.18, 14.2, 22.63], [0.84, 6.3, 2.59], [4.18, 6.3, 2.58], [5.85, 4.37, 3.2], [2.51, 4.4, 3.32], [2.5, 1.3, 3.84], [5.85, 1.3, 3.89], [4.18, 5.96, 5.71], [0.84, 5.94, 5.69], [4.18, 2.86, 6.31], [0.82, 2.84, 6.29], [5.86, 0.92, 7.03], [2.5, 0.93, 7.04], [5.83, 5.4, 7.67], [2.53, 5.4, 7.68], [0.85, 2.51, 9.51], [4.18, 2.48, 9.42], [5.75, 5.2, 10.71], [0.88, 6.95, 10.03], [2.61, 5.2, 10.7], [5.84, 1.98, 11.5], [2.51, 1.98, 11.5], [0.81, 6.15, 13.13], [4.18, 6.96, 12.94], [4.18, 3.12, 13.6], [0.84, 2.43, 13.51], [2.51, 5.75, 15.14], [5.85, 5.74, 15.14], [2.51, 1.26, 15.9], [5.85, 1.26, 15.9], [0.84, 3.17, 16.64], [4.18, 3.2, 16.51], [4.18, 6.28, 17.19], [0.84, 6.27, 17.15], [2.51, 1.62, 19.0], [5.85, 1.61, 19.02], [2.51, 4.72, 19.62], [5.85, 4.71, 19.62], [0.83, 6.64, 20.36], [4.18, 6.64, 20.36], [0.84, 2.17, 20.97], [4.18, 2.18, 20.96], [5.85, 5.08, 22.77], [2.51, 5.08, 22.83], [2.51, 0.62, 23.34], [5.85, 0.59, 23.46], [0.83, 2.52, 24.07], [4.18, 2.52, 24.07], [0.83, 13.86, 2.59], [4.18, 13.86, 2.59], [5.85, 11.93, 3.2], [2.51, 11.96, 3.32], [2.51, 8.86, 3.83], [5.85, 8.86, 3.89], [4.18, 13.52, 5.7], [0.83, 13.5, 5.69], [4.18, 10.42, 6.3], [0.85, 10.4, 6.29], [5.83, 8.48, 7.06], [2.53, 8.49, 7.06], [5.85, 12.96, 7.65], [2.5, 12.96, 7.66], [0.82, 10.07, 9.51], [4.18, 9.96, 9.44], [4.18, 14.53, 10.15], [0.79, 14.51, 10.03], [5.86, 12.6, 10.74], [2.5, 12.6, 10.74], [5.87, 9.52, 11.47], [2.49, 9.52, 11.47], [7.55, 6.15, 13.13], [4.18, 14.47, 13.0], [4.18, 10.67, 13.62], [0.83, 9.99, 13.51], [2.5, 13.31, 15.15], [5.85, 13.31, 15.15], [2.51, 8.82, 15.91], [5.85, 8.82, 15.91], [0.83, 10.73, 16.64], [4.18, 10.76, 16.51], [4.18, 13.83, 17.21], [0.83, 13.83, 17.15], [2.51, 9.18, 19.0], [5.85, 9.18, 19.02], [2.51, 12.27, 19.62], [5.85, 12.27, 19.62], [0.83, 14.19, 20.36], [4.18, 14.2, 20.35], [0.84, 9.73, 20.97], [4.18, 9.74, 20.96], [5.85, 12.64, 22.77], [2.51, 12.64, 22.83], [2.51, 8.18, 23.34], [5.85, 8.15, 23.46], [0.83, 10.08, 24.07], [4.18, 10.08, 24.07]], "top_of_the_easiest_route_A": [[0.57, 6.38, 0.34], [4.44, 6.38, 0.34], [0.96, 4.14, 1.7], [4.05, 4.14, 1.7], [2.51, 0.21, 1.78], [5.85, 0.26, 1.91], [5.85, 4.04, 24.75], [2.51, 3.99, 24.88], [0.96, 0.36, 24.96], [4.05, 0.36, 24.96], [4.44, 2.61, 26.31], [0.57, 2.6, 26.31], [0.57, 13.94, 0.34], [4.44, 13.94, 0.34], [0.96, 11.7, 1.7], [4.05, 11.7, 1.7], [2.51, 7.77, 1.78], [5.85, 7.82, 1.91], [5.85, 11.6, 24.75], [2.51, 11.55, 24.88], [0.96, 7.92, 24.96], [4.05, 7.92, 24.96], [4.44, 10.16, 26.31], [0.57, 10.16, 26.31], [2.51, 5.13, 0.21], [5.85, 4.46, 0.3], [0.84, 1.82, 1.82], [4.18, 1.82, 1.82], [0.84, 5.6, 24.84], [4.18, 5.6, 24.84], [5.85, 0.68, 26.36], [2.51, 1.35, 26.45], [2.51, 12.69, 0.21], [5.85, 12.02, 0.3], [0.84, 9.38, 1.82], [4.18, 9.38, 1.82], [0.84, 13.16, 24.84], [4.18, 13.16, 24.84], [5.85, 8.24, 26.36], [2.51, 8.91, 26.45], [0.83, 2.87, 4.03], [4.18, 2.86, 4.02], [2.51, 6.61, 4.14], [5.85, 6.58, 4.14], [4.18, 0.65, 5.46], [0.84, 0.66, 5.46], [5.85, 4.38, 5.5], [2.51, 4.38, 5.54], [4.18, 7.0, 7.8], [0.84, 6.99, 7.84], [5.83, 3.14, 7.86], [2.53, 3.14, 7.86], [0.87, 4.8, 9.22], [4.18, 4.76, 9.2], [5.86, 0.91, 9.3], [2.51, 0.91, 9.3], [0.88, 3.54, 11.41], [4.18, 3.58, 11.5], [5.73, 7.29, 11.64], [2.63, 7.29, 11.64], [2.22, 4.92, 13.03], [6.14, 4.92, 13.03], [6.09, 1.18, 13.67], [2.28, 1.18, 13.68], [5.7, 3.42, 15.06], [2.66, 3.42, 15.06], [4.18, 7.38, 15.05], [0.8, 7.29, 15.24], [5.85, 4.7, 17.36], [2.51, 4.7, 17.36], [4.18, 0.94, 17.48], [0.83, 0.98, 17.47], [2.52, 6.91, 18.78], [5.84, 6.9, 18.78], [0.83, 3.19, 18.83], [4.18, 3.19, 18.89], [2.5, 0.58, 21.11], [5.86, 0.58, 21.16], [0.84, 4.43, 21.2], [4.18, 4.42, 21.21], [5.86, 2.79, 22.52], [2.5, 2.82, 22.52], [0.83, 6.64, 22.63], [4.18, 6.64, 22.63], [0.83, 10.43, 4.03], [4.18, 10.43, 4.03], [2.5, 14.17, 4.14], [5.86, 14.13, 4.14], [4.18, 8.22, 5.46], [0.84, 8.22, 5.46], [5.86, 11.93, 5.51], [2.5, 11.93, 5.55], [4.18, 14.54, 7.79], [0.82, 14.55, 7.84], [5.85, 10.71, 7.87], [2.51, 10.71, 7.87], [0.8, 12.36, 9.22], [4.18, 12.29, 9.2], [5.87, 8.51, 9.29], [2.49, 8.52, 9.29], [0.79, 11.1, 11.41], [4.18, 11.04, 11.63], [5.71, 14.75, 11.64], [2.65, 14.75, 11.64], [2.22, 12.51, 12.99], [6.14, 12.51, 12.99], [6.27, 8.73, 13.66], [2.09, 8.73, 13.66], [5.78, 10.97, 15.02], [2.58, 10.97, 15.02], [4.18, 14.87, 15.12], [0.87, 14.85, 15.24], [5.86, 12.24, 17.36], [2.5, 12.24, 17.36], [4.18, 8.52, 17.46], [0.84, 8.54, 17.47], [2.51, 14.46, 18.79], [5.85, 14.46, 18.79], [0.83, 10.75, 18.83], [4.18, 10.76, 18.85], [2.51, 8.14, 21.11], [5.85, 8.14, 21.15], [0.84, 11.99, 21.2], [4.18, 11.98, 21.2], [5.85, 10.35, 22.51], [2.51, 10.39, 22.52], [0.83, 14.2, 22.63], [4.18, 14.2, 22.63], [0.83, 6.3, 2.58], [4.18, 6.3, 2.59], [5.85, 4.37, 3.19], [2.51, 4.41, 3.32], [2.51, 1.3, 3.83], [5.85, 1.3, 3.88], [4.18, 5.96, 5.69], [0.84, 5.96, 5.7], [4.18, 2.86, 6.28], [0.84, 2.87, 6.3], [5.86, 0.93, 7.03], [2.5, 0.94, 7.03], [5.84, 5.4, 7.64], [2.52, 5.41, 7.65], [0.87, 2.51, 9.42], [4.18, 2.49, 9.48], [4.18, 6.99, 10.05], [0.85, 7.0, 10.16], [5.81, 5.12, 10.82], [2.55, 5.12, 10.82], [5.82, 1.95, 11.51], [2.54, 1.95, 11.51], [0.86, 6.84, 13.03], [4.18, 2.56, 13.51], [0.88, 3.12, 13.64], [2.56, 5.75, 15.12], [5.8, 5.75, 15.12], [2.52, 1.25, 15.92], [5.84, 1.25, 15.92], [0.84, 3.19, 16.52], [4.18, 3.15, 16.67], [4.18, 6.28, 17.1], [0.84, 6.25, 17.2], [2.5, 1.61, 19.01], [5.86, 1.6, 19.02], [2.51, 4.71, 19.62], [5.85, 4.7, 19.63], [0.84, 6.63, 20.35], [4.18, 6.62, 20.36], [0.84, 2.17, 20.96], [4.18, 2.16, 20.98], [5.85, 5.08, 22.77], [2.51, 5.08, 22.83], [2.51, 0.62, 23.34], [5.85, 0.59, 23.46], [0.83, 2.52, 24.07], [4.18, 2.52, 24.07], [0.83, 13.86, 2.59], [4.18, 13.86, 2.59], [5.85, 11.93, 3.2], [2.51, 11.96, 3.32], [2.51, 8.86, 3.83], [5.85, 8.86, 3.88], [4.18, 13.51, 5.69], [0.83, 13.52, 5.7], [4.18, 10.43, 6.3], [0.83, 10.43, 6.3], [5.85, 8.5, 7.03], [2.51, 8.51, 7.03], [5.86, 12.96, 7.66], [2.49, 12.97, 7.67], [0.8, 10.07, 9.42], [4.18, 10.06, 9.51], [4.18, 14.48, 10.02], [0.83, 14.56, 10.16], [5.85, 12.58, 10.76], [2.51, 12.58, 10.76], [5.93, 9.56, 11.44], [2.43, 9.56, 11.44], [0.82, 14.4, 13.02], [4.18, 13.69, 13.14], [4.18, 9.07, 13.14], [0.8, 10.68, 13.64], [2.52, 13.27, 15.16], [5.84, 13.27, 15.16], [2.5, 8.82, 15.89], [5.86, 8.82, 15.88], [0.83, 10.75, 16.52], [4.18, 10.71, 16.58], [4.18, 13.8, 17.17], [0.83, 13.81, 17.2], [2.51, 9.17, 19.0], [5.85, 9.17, 19.01], [2.51, 12.26, 19.62], [5.86, 12.26, 19.63], [0.83, 14.19, 20.35], [4.18, 14.19, 20.36], [0.84, 9.73, 20.96], [4.18, 9.72, 20.96], [5.85, 12.64, 22.77], [2.51, 12.64, 22.83], [2.51, 8.18, 23.34], [5.85, 8.14, 23.46], [0.83, 10.08, 24.07], [4.18, 10.08, 24.07]]}, "run_times": ["search for forms and paths on the learned potential PET-MAD (223 atoms): 22,793 s on 16 vCPUs (AMD EPYC).", "r²SCAN relaxations of forms, paths and saddles in the DFT code, 22 runs (223 atoms): 128 to 1,323 s each on 16 vCPUs (AMD EPYC, Intel Xeon).", "search for forms and paths on the learned potential PET-MAD, 9 runs (95 to 223 atoms): 2 to 1,118 s each on 8 vCPUs (AMD EPYC, Intel Xeon).", "r²SCAN single point, with a search for lower electronic states, in the DFT code, 15 runs (223 atoms): 55 to 66 s each on one H100.", "PBEsol stresses of the perfect crystal, for its lattice, in the DFT code (8 atoms): 54 s on 16 vCPUs (AMD EPYC).", "PBEsol single point, with a search for lower electronic states, in the DFT code, 5 runs (223 atoms): 649 to 1,767 s each on 16 vCPUs (AMD EPYC, Intel Xeon).", "RPBE stresses of the perfect crystal, for its lattice, in the DFT code (8 atoms): 49 s on 16 vCPUs (AMD EPYC).", "RPBE single point, with a search for lower electronic states, in the DFT code, 5 runs (223 atoms): 675 to 1,772 s each on 16 vCPUs (Intel Xeon).", "r²SCAN single point, with a search for lower electronic states, in the DFT code (224 atoms): 55 s on one H200.", "PBEsol single point, with a search for lower electronic states, in the DFT code (224 atoms): 27 s on one H200.", "RPBE single point, with a search for lower electronic states, in the DFT code (224 atoms): 39 s on one H200.", "r²SCAN relaxations of forms, paths and saddles in the DFT code, 6 runs (95 atoms): 147 to 665 s each on 8 vCPUs (AMD EPYC).", "r²SCAN single point, with a search for lower electronic states, in the DFT code, 8 runs (95 to 96 atoms): 359 to 558 s each on 8 vCPUs (AMD EPYC).", "PBEsol single point, with a search for lower electronic states, in the DFT code, 3 runs (95 to 96 atoms): 172 to 238 s each on 8 vCPUs (AMD EPYC).", "RPBE single point, with a search for lower electronic states, in the DFT code, 3 runs (95 to 96 atoms): 156 to 223 s each on 8 vCPUs (AMD EPYC)."]}